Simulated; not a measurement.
{"material": "Fm-3m Mg₂Sn(110) on Pnma LaLuO₃(100)", "family": "junctions of semiconductors and insulators", "design": {"substrate": "LaLuO3", "film": "Mg2Sn", "fit": 1}, "method": "One abrupt interface between two stoichiometric slabs in vacuum, at 0 K, with the film strained to the substrate. Indices are on the axes of each space group's standard setting. Each crystal was relaxed beforehand in r²SCAN+rVV10 in VASP. The learned potential PET-MAD ranked its faces and endings, and with D3 chose the arrangement, and but for magnetic metals and some other magnets set the film's thinning and inner displacements and each slab's far face, which DFT holds as they are. r²SCAN+rVV10 in our DFT code (PAW, 480 eV, dipole correction) relaxed up to 6 Å on each side of the interface, and the same atoms of each slab alone, for up to three pairs of endings. The values are those of the pair with the highest work of separation less the cost of its two cuts, which is the potential's less what the bare slabs gain in DFT. Band edges are those of the unstrained bulk crystals in HSE06, plus any spin–orbit shift from r²SCAN in VASP, lined up by the atoms' potentials in each slab's middle, and followed to the interface along any field there.", "check_against_measurements": {"summary": "The valence offsets were compared with published measurements on 103 pairs, whatever face was measured, and the conduction offsets on 40, many of them derived from measured gaps. They were 0.91 and 0.93 eV off (root mean square). Half of the valence offsets were within 0.38 eV, but 19 missed by over 1 eV, and the worst by 3.9 eV. Sorted afterwards, those with a face that is said to be made neutral by a partly filled plane, or with a warning of a field, did no better than predicting no change, and those with a gap of over 6 eV were about 1.2 eV off. The work and the dipole are unchecked. About a fifth of the library was added after this comparison: most of its magnets, ordered alloys and semimetals, every crystal of over 24 atoms, and those with Pr, Nd or a noble gas.", "properties": {"valence offset": {"bar": "missed, with a mean error in a change of 0.92 eV, against a bar of 0.35 and 1.76 for predicting no change", "least_change_taken_as_resolved": "0.95 eV"}, "conduction offset": {"bar": "missed, with a mean error in a change of 0.70 eV, against a bar of 0.35 and 1.42 for predicting no change", "least_change_taken_as_resolved": "0.95 eV"}}}, "known_limit": "Where our DFT code holds a lanthanide's 4f shell in the core, it uses pslibrary's PAW files with an added f projector. That projector was set by agreement with VASP, so a repeat in VASP isn't wholly independent. Our DFT code often warns that a k-mesh, which is shifted off Γ, lacks the crystal's symmetry. For 107 bulk crystals with that warning, the HSE06 gaps were within 0.1 eV of VASP's. Its effect on the slabs is untested.", "warnings": ["The 4f electrons of Lu are held in the core, as for a trivalent atom, by pslibrary's PAW files with an added f projector that was set by agreement with VASP.", "Nothing tests how far the two crystals would react in time, or whether this interface could be grown. Other faces, endings or oxygen contents can give very different values."], "caution": "Some of these results are doubtful; see the notes after them.", "substrate": {"formula": "LaLuO3", "space_group": "Pnma", "lattice_lengths_A": [5.956, 8.295, 5.778], "face": "(100)", "cells_in_the_ending": 1, "outer_planes_before_relaxing": "O₂, LaLu₂O at 1.0 Å, LaO at 1.5 Å, O₂ at 2.3 Å", "on_the_relaxed_bare_face": "each element's outermost atom lies at a depth of 0.0 Å for O, 0.7 Å for La and 0.9 Å for Lu", "hse06_gap_eV": 6.56, "r2scan_rvv10_gap_without_spin_orbit_coupling_eV": 5.11, "spin_orbit_coupling_included": true, "bare_ionisation_energy_eV": 6.6, "bare_electron_affinity_eV": 0.04}, "film": {"formula": "Mg2Sn", "space_group": "Fm-3m", "lattice_lengths_A": [6.737, 6.737, 6.737], "face": "(110)", "cells_in_the_ending": 1, "outer_planes_before_relaxing": "Mg₂Sn, Mg₂Sn at 2.4 Å", "on_the_relaxed_bare_face": "each element's outermost atom lies at a depth of 0.0 Å for Sn and 0.3 Å for Mg", "note": "The lattice lengths are the unstrained crystal's, and the bare levels the strained film's.", "hse06_gap_eV": 0.04, "r2scan_rvv10_gap_without_spin_orbit_coupling_eV": 0.2, "spin_orbit_coupling_included": true, "bare_ionisation_energy_eV": 3.88, "bare_electron_affinity_eV": 3.84}, "fit": "3 cells of Mg₂Sn(110) on 2 of LaLuO₃(100), with [1-1-2] along [010], in 95.9 Å² and 230 atoms; the film is strained by +0.5% and −1.0% in the plane and +0.3% along its normal", "values": {"valence_offset_eV": 4.6, "conduction_offset_eV": -1.92, "work_of_separation_J_per_m2": 1.09, "shortest_distance_across_A": 1.99, "interface_dipole_eV": 1.88, "alignment": "straddling (type I), with the lower conduction edge in Mg₂Sn and the higher valence edge in Mg₂Sn"}, "standard_errors": {}, "definitions": {"valence_offset_eV": "The film's valence edge less the substrate's.", "conduction_offset_eV": "The film's conduction edge less the substrate's.", "work_of_separation_J_per_m2": "The energy to part the interface into two relaxed slabs, with the film still strained.", "shortest_distance_across_A": "The shortest distance between an atom of the substrate and one of the film.", "interface_dipole_eV": "How far joining raises the film's levels against the substrate's, from where a common vacuum level puts them."}, "search": ["the learned potential PET-MAD, with D3's dispersion, relaxed 32 placings, and has a work of separation of 1.17 J/m² for this one", "LaLuO₃ ends, before relaxing and in one cell of its face, in O₂, LaLu₂O at 1.0 Å, LaO at 1.5 Å, O₂ at 2.3 Å", "Mg₂Sn ends, before relaxing and in one cell of its face, in Mg₂Sn, Mg₂Sn at 2.4 Å"], "other_endings": [], "bonding": "shortest distance across 1.99 Å (Mg–O, the film's atom first); contacts within 1.17 times their covalent radii and 0.7 Å of both atoms' shortest: Mg–O 6.3 per nm² at 1.99–2.14 Å, Sn–Lu 2.1 per nm² at 3.07–3.25 Å, Sn–La 2.1 per nm² at 3.34–3.36 Å", "structure": {"cell_A": [[0.0, 8.295, 0.0], [-11.556, 0.0, 0.0], [0.0, 0.0, 57.6]], "symbols": "O O La O Lu Lu O La O O O O La O Lu Lu O La O O O O La O Lu Lu O La O O O O La O Lu Lu O La O O O O La O Lu Lu O La O O O O La O Lu Lu O La O O O O La O Lu Lu O La O O O O La O Lu Lu O La O O O O La O Lu Lu O La O O O O La O Lu Lu O La O O O O La O Lu Lu O La O O O O La O Lu Lu O La O O O O La O Lu Lu O La O O O O La O Lu Lu O La O O Mg Mg Sn Mg Mg Sn Mg Mg Sn Mg Mg Sn Mg Mg Sn Mg Mg Sn Mg Mg Sn Mg Mg Sn Mg Mg Sn Mg Mg Sn Mg Mg Sn Mg Mg Sn Mg Mg Sn Mg Mg Sn Mg Mg Sn Mg Mg Sn Mg Mg Sn Mg Mg Sn Mg Mg Sn Mg Mg Sn Mg Mg Sn Mg Mg Sn Mg Mg Sn Mg Mg Sn Mg Mg Sn Mg Mg Sn Mg Mg Sn Mg Mg Sn Mg Mg Sn Mg Mg Sn", "substrate_atoms": 140, "positions_from_the_learned_potential_A": [[-2.09, 4.01, 7.21], [-2.08, 0.13, 7.21], [-2.81, 6.22, 7.86], [-5.16, 2.07, 7.76], [-5.92, 0.1, 8.11], [-5.93, 4.05, 8.11], [-0.54, 6.22, 8.27], [-2.91, 2.08, 8.22], [-4.11, 4.7, 9.25], [-4.1, 7.74, 9.25], [-1.07, 3.67, 9.94], [-1.07, 0.48, 9.94], [-5.65, 6.22, 10.7], [-3.57, 2.07, 10.72], [-2.91, 0.0, 11.02], [-2.91, 4.14, 11.02], [-2.23, 6.22, 11.27], [-0.07, 2.07, 11.38], [-4.65, 4.66, 12.22], [-4.65, 7.78, 12.22], [-1.76, 3.64, 12.85], [-1.76, 0.51, 12.85], [-2.97, 6.22, 13.74], [-5.1, 2.07, 13.75], [-5.78, 0.0, 14.03], [-5.78, 4.15, 14.03], [-0.67, 6.22, 14.31], [-2.81, 2.07, 14.32], [-4.02, 4.66, 15.2], [-4.02, 7.78, 15.2], [-1.13, 3.64, 15.83], [-1.13, 0.51, 15.83], [-5.7, 6.22, 16.72], [-3.56, 2.07, 16.72], [-2.89, 0.0, 17.01], [-2.89, 4.15, 17.01], [-2.22, 6.22, 17.29], [-0.08, 2.07, 17.29], [-4.65, 4.66, 18.18], [-4.65, 7.78, 18.18], [-1.76, 3.64, 18.81], [-1.76, 0.51, 18.81], [-2.97, 6.22, 19.69], [-5.1, 2.07, 19.7], [-5.78, 0.0, 19.98], [-5.78, 4.15, 19.98], [-0.67, 6.22, 20.26], [-2.81, 2.07, 20.27], [-4.02, 4.66, 21.16], [-4.02, 7.78, 21.16], [-1.16, 3.68, 21.77], [-1.18, 0.52, 21.75], [-5.69, 6.22, 22.67], [-3.49, 2.09, 22.91], [-2.89, 8.25, 22.96], [-2.87, 4.21, 22.99], [-2.19, 6.23, 23.33], [-0.11, 2.09, 23.19], [-4.61, 4.73, 24.28], [-4.63, 7.71, 24.23], [-1.59, 3.76, 24.73], [-1.67, 0.46, 24.68], [-3.02, 6.23, 25.84], [-5.28, 2.06, 25.48], [-5.75, 0.01, 26.0], [-5.72, 4.12, 26.0], [-0.69, 6.24, 26.56], [-2.96, 2.09, 25.81], [-3.75, 4.04, 26.92], [-3.77, 0.15, 26.9], [-7.86, 4.01, 7.21], [-7.86, 0.13, 7.21], [-8.58, 6.22, 7.86], [-10.94, 2.07, 7.76], [-0.15, 0.1, 8.11], [-0.15, 4.05, 8.11], [-6.32, 6.22, 8.27], [-8.69, 2.08, 8.22], [-9.88, 4.7, 9.25], [-9.88, 7.74, 9.25], [-6.85, 3.67, 9.94], [-6.84, 0.48, 9.94], [-11.43, 6.22, 10.7], [-9.34, 2.07, 10.72], [-8.69, 0.0, 11.02], [-8.69, 4.14, 11.02], [-8.0, 6.22, 11.27], [-5.85, 2.07, 11.38], [-10.42, 4.66, 12.22], [-10.42, 7.78, 12.22], [-7.54, 3.64, 12.85], [-7.54, 0.51, 12.85], [-8.75, 6.22, 13.74], [-10.88, 2.07, 13.75], [0.0, 0.0, 14.03], [0.0, 4.15, 14.03], [-6.45, 6.22, 14.31], [-8.59, 2.07, 14.32], [-9.8, 4.66, 15.2], [-9.8, 7.78, 15.2], [-6.91, 3.64, 15.83], [-6.91, 0.51, 15.83], [-11.48, 6.22, 16.72], [-9.34, 2.07, 16.72], [-8.67, 0.0, 17.01], [-8.67, 4.15, 17.01], [-7.99, 6.22, 17.29], [-5.86, 2.07, 17.29], [-10.42, 4.66, 18.18], [-10.42, 7.78, 18.18], [-7.54, 3.64, 18.81], [-7.54, 0.51, 18.81], [-8.75, 6.22, 19.69], [-10.88, 2.07, 19.7], [0.0, 0.0, 19.98], [0.0, 4.15, 19.98], [-6.45, 6.22, 20.26], [-8.59, 2.07, 20.27], [-9.8, 4.66, 21.16], [-9.8, 7.78, 21.16], [-6.93, 3.64, 21.75], [-6.93, 0.48, 21.78], [-11.49, 6.19, 22.65], [-9.28, 2.07, 22.85], [-8.67, 8.25, 22.94], [-8.65, 4.19, 22.96], [-7.95, 6.22, 23.28], [-5.89, 2.08, 23.19], [-10.36, 4.75, 24.2], [-10.43, 7.73, 24.16], [-7.38, 3.63, 24.66], [-7.5, 0.35, 24.76], [-8.69, 6.29, 25.73], [-10.99, 2.07, 25.49], [-11.54, 8.24, 25.88], [-11.43, 4.19, 25.99], [-6.38, 6.17, 26.6], [-8.73, 2.05, 25.85], [-9.24, 4.32, 26.83], [-9.76, 8.03, 26.96], [-0.8, 2.02, 50.11], [-2.58, 7.79, 50.1], [-3.62, 2.14, 50.39], [-4.55, 0.8, 47.92], [-2.69, 3.48, 47.92], [-3.62, 6.29, 47.89], [-0.72, 2.14, 45.49], [-2.67, 7.67, 45.49], [-3.62, 2.14, 45.49], [-4.57, 0.76, 43.1], [-2.67, 3.52, 43.1], [-3.62, 6.29, 43.1], [-0.72, 2.14, 40.71], [-2.67, 7.67, 40.71], [-3.62, 2.14, 40.71], [-4.57, 0.76, 38.32], [-2.67, 3.52, 38.32], [-3.62, 6.29, 38.32], [-0.72, 2.14, 35.94], [-2.67, 7.67, 35.93], [-3.62, 2.14, 35.93], [-4.57, 0.76, 33.55], [-2.67, 3.52, 33.54], [-3.62, 6.29, 33.54], [-0.76, 2.03, 31.26], [-2.53, 7.79, 31.34], [-3.63, 2.16, 31.19], [-4.25, 0.59, 28.8], [-3.04, 3.76, 28.76], [-3.53, 6.33, 29.31], [-4.65, 4.78, 50.11], [-6.44, 2.26, 50.1], [-7.47, 4.9, 50.39], [-8.4, 3.56, 47.92], [-6.54, 6.25, 47.92], [-7.47, 0.76, 47.89], [-4.57, 4.9, 45.49], [-6.52, 2.14, 45.49], [-7.47, 4.9, 45.49], [-8.43, 3.52, 43.1], [-6.52, 6.29, 43.1], [-7.47, 0.76, 43.1], [-4.57, 4.9, 40.71], [-6.52, 2.14, 40.71], [-7.47, 4.9, 40.71], [-8.43, 3.52, 38.32], [-6.52, 6.29, 38.32], [-7.47, 0.76, 38.32], [-4.57, 4.9, 35.94], [-6.52, 2.14, 35.93], [-7.47, 4.9, 35.93], [-8.43, 3.52, 33.55], [-6.52, 6.29, 33.54], [-7.47, 0.76, 33.54], [-4.67, 4.83, 31.3], [-6.49, 2.22, 31.13], [-7.58, 4.95, 31.0], [-8.95, 3.75, 28.69], [-6.3, 6.4, 28.65], [-7.17, 1.09, 28.69], [-8.5, 7.55, 50.11], [-10.29, 5.02, 50.1], [-11.32, 7.67, 50.39], [-0.7, 6.33, 47.92], [-10.39, 0.72, 47.92], [-11.32, 3.52, 47.89], [-8.43, 7.67, 45.49], [-10.37, 4.9, 45.49], [-11.32, 7.67, 45.49], [-0.72, 6.29, 43.1], [-10.37, 0.76, 43.1], [-11.32, 3.52, 43.1], [-8.43, 7.67, 40.71], [-10.37, 4.9, 40.71], [-11.32, 7.67, 40.71], [-0.72, 6.29, 38.32], [-10.37, 0.76, 38.32], [-11.32, 3.52, 38.32], [-8.43, 7.67, 35.94], [-10.37, 4.9, 35.93], [-11.32, 7.67, 35.93], [-0.72, 6.29, 33.55], [-10.37, 0.76, 33.54], [-11.32, 3.52, 33.54], [-8.27, 7.75, 31.08], [-10.55, 4.79, 31.1], [-11.22, 7.6, 31.07], [-0.78, 6.06, 28.62], [-9.97, 0.54, 28.75], [-0.21, 3.05, 28.79]], "relaxed_positions_A": [[-2.09, 4.01, 7.21], [-2.08, 0.13, 7.21], [-2.81, 6.22, 7.86], [-5.16, 2.07, 7.76], [-5.92, 0.1, 8.11], [-5.93, 4.05, 8.11], [-0.54, 6.22, 8.27], [-2.91, 2.08, 8.22], [-4.11, 4.7, 9.25], [-4.1, 7.74, 9.25], [-1.07, 3.67, 9.94], [-1.07, 0.48, 9.94], [-5.65, 6.22, 10.7], [-3.57, 2.07, 10.72], [-2.91, 0.0, 11.02], [-2.91, 4.14, 11.02], [-2.23, 6.22, 11.27], [-0.07, 2.07, 11.38], [-4.65, 4.66, 12.22], [-4.65, 7.78, 12.22], [-1.76, 3.64, 12.85], [-1.76, 0.51, 12.85], [-2.97, 6.22, 13.74], [-5.1, 2.07, 13.75], [-5.78, 0.0, 14.03], [-5.78, 4.15, 14.03], [-0.67, 6.22, 14.31], [-2.81, 2.07, 14.32], [-4.02, 4.66, 15.2], [-4.02, 7.78, 15.2], [-1.13, 3.64, 15.83], [-1.13, 0.51, 15.83], [-5.7, 6.22, 16.72], [-3.56, 2.07, 16.72], [-2.89, 0.0, 17.01], [-2.89, 4.15, 17.01], [-2.22, 6.22, 17.29], [-0.08, 2.07, 17.29], [-4.65, 4.66, 18.18], [-4.65, 7.78, 18.18], [-1.76, 3.64, 18.81], [-1.76, 0.51, 18.81], [-2.97, 6.22, 19.69], [-5.1, 2.07, 19.7], [-5.78, 0.0, 19.98], [-5.78, 4.15, 19.98], [-0.67, 6.22, 20.26], [-2.81, 2.07, 20.27], [-4.02, 4.66, 21.16], [-4.02, 7.78, 21.16], [-1.16, 3.68, 21.76], [-1.18, 0.53, 21.73], [-5.68, 6.22, 22.68], [-3.48, 2.1, 22.86], [-2.88, 8.25, 22.97], [-2.86, 4.22, 22.99], [-2.19, 6.24, 23.25], [-0.1, 2.09, 23.19], [-4.61, 4.7, 24.24], [-4.65, 7.75, 24.17], [-1.58, 3.78, 24.71], [-1.65, 0.47, 24.65], [-3.0, 6.2, 25.92], [-5.26, 2.06, 25.47], [-5.71, 0.02, 25.97], [-5.7, 4.11, 25.96], [-0.67, 6.23, 26.49], [-2.93, 2.1, 25.82], [-3.76, 4.04, 26.89], [-3.76, 0.14, 26.85], [-7.86, 4.01, 7.21], [-7.86, 0.13, 7.21], [-8.58, 6.22, 7.86], [-10.94, 2.07, 7.76], [-0.15, 0.1, 8.11], [-0.15, 4.05, 8.11], [-6.32, 6.22, 8.27], [-8.69, 2.08, 8.22], [-9.88, 4.7, 9.25], [-9.88, 7.74, 9.25], [-6.85, 3.67, 9.94], [-6.84, 0.48, 9.94], [-11.43, 6.22, 10.7], [-9.34, 2.07, 10.72], [-8.69, 0.0, 11.02], [-8.69, 4.14, 11.02], [-8.0, 6.22, 11.27], [-5.85, 2.07, 11.38], [-10.42, 4.66, 12.22], [-10.42, 7.78, 12.22], [-7.54, 3.64, 12.85], [-7.54, 0.51, 12.85], [-8.75, 6.22, 13.74], [-10.88, 2.07, 13.75], [0.0, 0.0, 14.03], [0.0, 4.15, 14.03], [-6.45, 6.22, 14.31], [-8.59, 2.07, 14.32], [-9.8, 4.66, 15.2], [-9.8, 7.78, 15.2], [-6.91, 3.64, 15.83], [-6.91, 0.51, 15.83], [-11.48, 6.22, 16.72], [-9.34, 2.07, 16.72], [-8.67, 0.0, 17.01], [-8.67, 4.15, 17.01], [-7.99, 6.22, 17.29], [-5.86, 2.07, 17.29], [-10.42, 4.66, 18.18], [-10.42, 7.78, 18.18], [-7.54, 3.64, 18.81], [-7.54, 0.51, 18.81], [-8.75, 6.22, 19.69], [-10.88, 2.07, 19.7], [0.0, 0.0, 19.98], [0.0, 4.15, 19.98], [-6.45, 6.22, 20.26], [-8.59, 2.07, 20.27], [-9.8, 4.66, 21.16], [-9.8, 7.78, 21.16], [-6.94, 3.64, 21.73], [-6.93, 0.49, 21.75], [-11.49, 6.19, 22.67], [-9.28, 2.07, 22.79], [-8.66, 8.25, 22.94], [-8.63, 4.18, 22.97], [-7.95, 6.22, 23.25], [-5.87, 2.07, 23.2], [-10.36, 4.72, 24.17], [-10.42, 7.75, 24.15], [-7.37, 3.63, 24.65], [-7.49, 0.36, 24.75], [-8.65, 6.32, 25.73], [-11.0, 2.07, 25.47], [-11.52, 8.25, 25.86], [-11.4, 4.19, 25.96], [-6.33, 6.18, 26.51], [-8.72, 2.03, 25.88], [-9.26, 4.36, 26.78], [-9.75, 8.06, 26.92], [-0.79, 2.0, 50.13], [-2.58, 7.77, 50.12], [-3.61, 2.12, 50.41], [-4.54, 0.77, 47.94], [-2.69, 3.46, 47.94], [-3.62, 6.27, 47.91], [-0.72, 2.12, 45.51], [-2.66, 7.65, 45.51], [-3.62, 2.12, 45.51], [-4.57, 0.73, 43.12], [-2.66, 3.5, 43.12], [-3.62, 6.26, 43.12], [-0.72, 2.12, 40.73], [-2.66, 7.65, 40.73], [-3.62, 2.12, 40.73], [-4.57, 0.73, 38.35], [-2.66, 3.5, 38.34], [-3.62, 6.26, 38.34], [-0.72, 2.12, 35.96], [-2.66, 7.65, 35.96], [-3.62, 2.12, 35.96], [-4.57, 0.73, 33.57], [-2.66, 3.5, 33.57], [-3.62, 6.26, 33.57], [-0.78, 2.01, 31.28], [-2.57, 7.73, 31.35], [-3.63, 2.13, 31.2], [-4.23, 0.57, 28.8], [-3.04, 3.72, 28.78], [-3.51, 6.3, 29.25], [-4.64, 4.76, 50.13], [-6.43, 2.24, 50.12], [-7.47, 4.88, 50.41], [-8.4, 3.54, 47.94], [-6.54, 6.22, 47.94], [-7.47, 0.74, 47.91], [-4.57, 4.88, 45.51], [-6.51, 2.12, 45.51], [-7.47, 4.88, 45.51], [-8.42, 3.5, 43.12], [-6.51, 6.26, 43.12], [-7.47, 0.73, 43.12], [-4.57, 4.88, 40.73], [-6.51, 2.12, 40.73], [-7.47, 4.88, 40.73], [-8.42, 3.5, 38.35], [-6.51, 6.26, 38.34], [-7.47, 0.73, 38.34], [-4.57, 4.88, 35.96], [-6.51, 2.12, 35.96], [-7.47, 4.88, 35.96], [-8.42, 3.5, 33.57], [-6.51, 6.26, 33.57], [-7.47, 0.73, 33.57], [-4.62, 4.84, 31.3], [-6.47, 2.2, 31.19], [-7.55, 4.94, 30.97], [-8.93, 3.78, 28.66], [-6.28, 6.43, 28.62], [-7.12, 1.12, 28.67], [-8.5, 7.53, 50.13], [-10.28, 5.0, 50.12], [-11.32, 7.65, 50.41], [-0.69, 6.3, 47.94], [-10.39, 0.69, 47.94], [-11.32, 3.5, 47.91], [-8.42, 7.65, 45.51], [-10.37, 4.88, 45.51], [-11.32, 7.65, 45.51], [-0.72, 6.26, 43.12], [-10.37, 0.73, 43.12], [-11.32, 3.5, 43.12], [-8.42, 7.65, 40.73], [-10.37, 4.88, 40.73], [-11.32, 7.65, 40.73], [-0.72, 6.26, 38.35], [-10.37, 0.73, 38.34], [-11.32, 3.5, 38.34], [-8.42, 7.65, 35.96], [-10.37, 4.88, 35.96], [-11.32, 7.65, 35.96], [-0.72, 6.26, 33.57], [-10.37, 0.73, 33.57], [-11.32, 3.5, 33.57], [-8.29, 7.74, 31.12], [-10.51, 4.78, 31.15], [-11.22, 7.57, 31.05], [-0.74, 6.02, 28.63], [-9.96, 0.54, 28.74], [-0.18, 3.02, 28.78]], "largest_force_eV_per_A": 0.029}, "notes_on_the_results": {"warnings": ["r²SCAN all but closes Mg₂Sn's gap, so its edges are less sure."]}, "run_times": ["structure search with the learned potential PET-MAD and D3 (230 atoms): 391 s on 16 vCPUs (AMD EPYC).", "r²SCAN+rVV10 potentials and edges of a bulk crystal in our DFT code (20 atoms): 13 s on 16 vCPUs (AMD EPYC).", "HSE06 band edges of a bulk crystal in our DFT code (20 atoms): 108 s on 60 vCPUs (AMD EPYC).", "r²SCAN+rVV10 potentials and edges of a bulk crystal in our DFT code (3 atoms): 4 s on 16 vCPUs (AMD EPYC).", "HSE06 band edges of a bulk crystal in our DFT code (3 atoms): 6 s on 16 vCPUs (AMD EPYC).", "r²SCAN+rVV10 relaxation of a slab in our DFT code, 3 runs (140 to 230 atoms): 734 to 7,310 s each on 16 vCPUs (AMD EPYC, Intel Xeon).", "r²SCAN+rVV10 single point of a slab in our DFT code (230 atoms): 1,079 s on 60 vCPUs (AMD EPYC).", "r²SCAN+rVV10 single point of a slab in our DFT code (140 atoms): 381 s on 16 vCPUs (AMD EPYC).", "r²SCAN+rVV10 relaxation of a slab in our DFT code (90 atoms): 52 s on 16 vCPUs (AMD EPYC).", "r²SCAN+rVV10 single point of a slab in our DFT code (90 atoms): 43 s on 16 vCPUs (AMD EPYC)."]}